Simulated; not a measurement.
{"material": "R-3m Bi(0001) on F-43m BeTe(110)", "family": "metals on semiconductors and insulators", "design": {"substrate": "BeTe", "film": "Bi", "fit": 1}, "method": "One abrupt interface between two stoichiometric slabs in vacuum, at 0 K, with the film strained to the substrate. Indices are on the axes of each space group's standard setting. Each crystal was relaxed beforehand in r²SCAN+rVV10 in VASP. The learned potential PET-MAD ranked its faces and endings, and with D3 chose the arrangement, and but for magnetic metals and some other magnets set the film's thinning and inner displacements and each slab's far face, which DFT holds as they are. r²SCAN+rVV10 in our DFT code (PAW, 480 eV, dipole correction) relaxed up to 6 Å on each side of the interface, and the same atoms of each slab alone, for up to three pairs of endings. The values are those of the pair with the highest work of separation less the cost of its two cuts, which is the potential's less what the bare slabs gain in DFT. Band edges are those of the unstrained bulk crystals in HSE06, plus any spin–orbit shift from r²SCAN in VASP, lined up by the atoms' potentials in each slab's middle, and followed to the interface along any field there.", "check_against_measurements": {"summary": "The barriers were compared with published measurements on 249 pairs, whatever face was measured and with a pair's two barriers related by its measured gap, and were 0.45 eV off for electrons and 0.53 for holes (root mean square), with the largest misses on wide gaps. Their differences between two substrates under one metal beat predicting none, though for electrons only narrowly without the gaps of over 5 eV, but those between two metals on one substrate didn't: they were 0.44 eV off against 0.38, though 70% of those measured at 0.2 eV or more had the right sign. The works were compared with those of 62 pairs, mostly from liquid drops on ceramics or glass and then raised by 28% (the median by which the solid metals' calculated surface energies exceed their liquids' measured surface tensions), and were 0.76 J/m² too high on average, most of all on nitrides, SiC and diamond, and their differences were worse than predicting none (1.04 against 0.54 J/m²). The dipole is unchecked. Where two metals' barriers were calculated to differ by 0.65 eV or more, the measured difference was typically a third of that, so a ranking of metals is the calculation's, and may not hold in real contacts. The 25 electron barriers that were calculated at 0.6 eV or less, with 1.5 eV or more for holes, were 0.5 eV too low on average. About a fifth of the library was added after this comparison: most of its magnets, ordered alloys and semimetals, every crystal of over 24 atoms, and those with Pr, Nd or a noble gas. Eleven electron barriers with those metals, seven of them Cr's, were then 0.77 eV off, or 0.43 without Cr on BN, which was 2.2 eV too low. Three more were stopped unfinished.", "properties": {"electron barrier": {"bar": "missed, with an error in a change of substrate of 0.63 eV, against a bar of 0.40 and 1.31 for predicting no change", "least_change_taken_as_resolved": "0.65 eV"}, "hole barrier": {"bar": "missed, with an error in a change of substrate of 0.80 eV, against a bar of 0.40 and 1.71 for predicting no change", "least_change_taken_as_resolved": "0.8 eV"}}, "failed": {"a barrier's change between two metals on one substrate": "an error of 0.44 eV, against a bar of 0.40 and 0.38 for predicting no change", "work of separation": "an error in a change of 1.04 J/m², against a bar of 0.45 and 0.54 for predicting no change"}}, "known_limit": "Against measurements of liquid metals on crystals with a gap, this method's works of separation did worse than predicting no change. They are those of ideal, clean faces, and can be many times the measured ones, above all on diamond, SiC and nitrides. Our DFT code often warns that a k-mesh, which is shifted off Γ, lacks the crystal's symmetry. For 107 bulk crystals with that warning, the HSE06 gaps were within 0.1 eV of VASP's. Its effect on the slabs is untested.", "warnings": ["Nothing tests how far the two crystals would react in time, or whether this interface could be grown. Other faces, endings or oxygen contents can give very different values."], "caution": "Some of these results are doubtful; see the notes after them.", "substrate": {"formula": "BeTe", "space_group": "F-43m", "lattice_lengths_A": [5.645, 5.645, 5.645], "face": "(110)", "cells_in_the_ending": 1, "outer_planes_before_relaxing": "BeTe, BeTe at 2.0 Å", "on_the_relaxed_bare_face": "each element's outermost atom lies at a depth of 0.0 Å for Te and 0.6 Å for Be", "hse06_gap_eV": 2.38, "r2scan_rvv10_gap_without_spin_orbit_coupling_eV": 2.3, "spin_orbit_coupling_included": true, "bare_ionisation_energy_eV": 5.42, "bare_electron_affinity_eV": 3.03}, "film": {"formula": "Bi", "space_group": "R-3m", "lattice_lengths_A": [4.524, 4.524, 12.052], "face": "(0001)", "cells_in_the_ending": 1, "outer_planes_before_relaxing": "Bi, Bi at 1.6 Å", "note": "The lattice lengths are the unstrained crystal's, and the bare levels the strained film's.", "bare_work_function_eV": 4.19}, "fit": "5 cells of Bi(0001) on 4 of BeTe(110), with [10-10] along [1-10], in 90.1 Å² and 110 atoms; the film is strained by +1.9% and −0.2% in the plane and −0.9% along its normal", "values": {"electron_barrier_eV": 1.26, "hole_barrier_eV": 1.12, "work_of_separation_J_per_m2": 0.27, "shortest_distance_across_A": 2.97, "interface_dipole_eV": -0.1}, "standard_errors": {}, "definitions": {"electron_barrier_eV": "The substrate's conduction edge less the Fermi level.", "hole_barrier_eV": "The Fermi level less the substrate's valence edge.", "work_of_separation_J_per_m2": "The energy to part the interface into two relaxed slabs, with the film still strained.", "shortest_distance_across_A": "The shortest distance between an atom of the substrate and one of the film.", "interface_dipole_eV": "How far joining raises the film's levels against the substrate's, from where a common vacuum level puts them."}, "search": ["the learned potential PET-MAD, with D3's dispersion, relaxed 32 placings, and has a work of separation of 0.30 J/m² for this one", "BeTe ends, before relaxing and in one cell of its face, in BeTe, BeTe at 2.0 Å", "Bi ends, before relaxing and in one cell of its face, in Bi, Bi at 1.6 Å"], "other_endings": [], "bonding": "shortest distance across 2.97 Å (Bi–Be, the film's atom first); contacts within 1.17 times their covalent radii and 0.7 Å of both atoms' shortest: none", "structure": {"cell_A": [[-7.983, 0.0, 0.0], [-3.992, -11.29, 0.0], [0.0, 0.0, 44.8]], "symbols": "Be Te Be Te Be Te Be Te Be Te Be Te Be Te Be Te Be Te Be Te Be Te Be Te Be Te Be Te Be Te Be Te Be Te Be Te Be Te Be Te Be Te Be Te Be Te Be Te Be Te Be Te Be Te Be Te Be Te Be Te Be Te Be Te Be Te Be Te Be Te Be Te Be Te Be Te Be Te Be Te Bi Bi Bi Bi Bi Bi Bi Bi Bi Bi Bi Bi Bi Bi Bi Bi Bi Bi Bi Bi Bi Bi Bi Bi Bi Bi Bi Bi Bi Bi", "substrate_atoms": 80, "positions_from_the_learned_potential_A": [[-5.98, -3.23, 7.68], [-7.98, -4.34, 7.03], [-7.98, -5.63, 9.12], [-5.98, -1.41, 9.2], [-5.99, -2.83, 11.19], [-7.98, -4.25, 11.16], [-7.98, -5.64, 13.16], [-5.99, -1.41, 13.16], [-5.99, -2.82, 15.15], [-7.98, -4.23, 15.15], [-7.98, -5.64, 17.15], [-5.99, -1.41, 17.15], [-5.99, -2.82, 19.15], [-7.98, -4.23, 19.15], [-7.99, -5.64, 21.14], [-5.99, -1.42, 21.14], [-6.0, -2.83, 23.15], [-7.99, -4.24, 23.17], [-7.99, -5.85, 24.95], [-5.97, -1.49, 25.21], [-1.99, -3.23, 7.68], [-3.99, -4.34, 7.03], [-3.99, -5.63, 9.12], [-1.99, -1.41, 9.2], [-1.99, -2.83, 11.19], [-3.99, -4.25, 11.16], [-3.99, -5.64, 13.16], [-2.0, -1.41, 13.16], [-2.0, -2.82, 15.15], [-3.99, -4.23, 15.15], [-3.99, -5.64, 17.15], [-2.0, -1.41, 17.15], [-2.0, -2.82, 19.15], [-3.99, -4.23, 19.15], [-3.99, -5.65, 21.1], [-2.0, -1.42, 21.14], [-1.99, -2.83, 23.13], [-3.99, -4.23, 23.1], [-4.0, -6.02, 24.63], [-2.02, -1.51, 25.19], [-5.98, -8.88, 7.68], [-7.98, -9.99, 7.03], [-7.98, -11.28, 9.12], [-5.98, -7.05, 9.2], [-5.99, -8.48, 11.19], [-7.98, -9.89, 11.16], [-3.99, 0.0, 13.16], [-5.99, -7.06, 13.16], [-5.99, -8.47, 15.15], [-7.98, -9.88, 15.15], [-3.99, 0.0, 17.15], [-5.99, -7.06, 17.15], [-5.99, -8.47, 19.15], [-7.98, -9.88, 19.15], [-4.0, -0.01, 21.11], [-5.99, -7.05, 21.13], [-5.99, -8.45, 23.12], [-7.98, -9.85, 23.1], [-4.0, -0.31, 24.67], [-6.0, -7.16, 25.19], [-9.97, -8.88, 7.68], [-3.99, -9.99, 7.03], [-3.99, -11.28, 9.12], [-9.98, -7.05, 9.2], [-9.98, -8.48, 11.19], [-3.99, -9.89, 11.16], [0.0, 0.0, 13.16], [-9.98, -7.06, 13.16], [-9.98, -8.47, 15.15], [-3.99, -9.88, 15.15], [-7.98, 0.0, 17.15], [-9.98, -7.06, 17.15], [-9.98, -8.47, 19.15], [-3.99, -9.88, 19.15], [-0.0, -0.0, 21.12], [-9.98, -7.06, 21.14], [-9.98, -8.46, 23.15], [-4.0, -9.87, 23.12], [-7.99, -0.35, 24.69], [-9.98, -7.15, 25.23], [-9.29, -7.34, 37.77], [-10.63, -9.6, 36.19], [-8.01, -9.61, 33.66], [-9.35, -7.35, 32.08], [-2.76, -0.57, 29.62], [-8.08, -9.64, 27.98], [-5.29, -9.6, 37.77], [-2.65, -0.56, 36.19], [-8.01, -0.58, 33.66], [-5.37, -9.61, 32.09], [-6.71, -2.86, 29.56], [-8.06, -0.51, 28.13], [-1.3, -2.82, 37.77], [-2.65, -5.08, 36.19], [-8.01, -5.09, 33.66], [-1.38, -2.84, 32.08], [-6.79, -7.36, 29.57], [-8.05, -5.08, 27.95], [-5.29, -0.57, 37.77], [-6.64, -2.82, 36.19], [-4.02, -2.84, 33.66], [-5.37, -0.58, 32.08], [-2.68, -5.09, 29.59], [-4.06, -2.86, 28.03], [-5.29, -5.08, 37.77], [-6.64, -7.34, 36.19], [-4.02, -7.35, 33.66], [-5.37, -5.09, 32.08], [-10.63, -9.62, 29.69], [-4.07, -7.4, 28.15]], "relaxed_positions_A": [[-5.98, -3.23, 7.68], [-7.98, -4.34, 7.03], [-7.98, -5.63, 9.12], [-5.98, -1.41, 9.2], [-5.99, -2.83, 11.19], [-7.98, -4.25, 11.16], [-7.98, -5.64, 13.16], [-5.99, -1.41, 13.16], [-5.99, -2.82, 15.15], [-7.98, -4.23, 15.15], [-7.98, -5.64, 17.15], [-5.99, -1.41, 17.15], [-5.99, -2.82, 19.15], [-7.98, -4.23, 19.15], [-7.98, -5.64, 21.16], [-5.99, -1.42, 21.14], [-6.0, -2.83, 23.15], [-7.98, -4.24, 23.19], [-7.99, -5.81, 25.04], [-5.98, -1.5, 25.21], [-1.99, -3.23, 7.68], [-3.99, -4.34, 7.03], [-3.99, -5.63, 9.12], [-1.99, -1.41, 9.2], [-1.99, -2.83, 11.19], [-3.99, -4.25, 11.16], [-3.99, -5.64, 13.16], [-2.0, -1.41, 13.16], [-2.0, -2.82, 15.15], [-3.99, -4.23, 15.15], [-3.99, -5.64, 17.15], [-2.0, -1.41, 17.15], [-2.0, -2.82, 19.15], [-3.99, -4.23, 19.15], [-3.99, -5.65, 21.12], [-1.99, -1.42, 21.14], [-1.99, -2.83, 23.15], [-3.99, -4.23, 23.12], [-3.99, -6.02, 24.67], [-2.02, -1.52, 25.2], [-5.98, -8.88, 7.68], [-7.98, -9.99, 7.03], [-7.98, -11.28, 9.12], [-5.98, -7.05, 9.2], [-5.99, -8.48, 11.19], [-7.98, -9.89, 11.16], [-3.99, 0.0, 13.16], [-5.99, -7.06, 13.16], [-5.99, -8.47, 15.15], [-7.98, -9.88, 15.15], [-3.99, 0.0, 17.15], [-5.99, -7.06, 17.15], [-5.99, -8.47, 19.15], [-7.98, -9.88, 19.15], [-3.99, -0.01, 21.12], [-5.99, -7.06, 21.13], [-5.99, -8.45, 23.14], [-7.98, -9.86, 23.11], [-3.99, -0.3, 24.71], [-6.01, -7.16, 25.2], [-9.97, -8.88, 7.68], [-3.99, -9.99, 7.03], [-3.99, -11.28, 9.12], [-9.98, -7.05, 9.2], [-9.98, -8.48, 11.19], [-3.99, -9.89, 11.16], [0.0, 0.0, 13.16], [-9.98, -7.06, 13.16], [-9.98, -8.47, 15.15], [-3.99, -9.88, 15.15], [-7.98, 0.0, 17.15], [-9.98, -7.06, 17.15], [-9.98, -8.47, 19.15], [-3.99, -9.88, 19.15], [-0.0, -0.0, 21.14], [-9.98, -7.06, 21.15], [-9.98, -8.45, 23.16], [-3.99, -9.86, 23.14], [-7.99, -0.31, 24.78], [-9.97, -7.16, 25.24], [-9.3, -7.34, 37.76], [-10.65, -9.6, 36.18], [-8.02, -9.61, 33.65], [-9.36, -7.35, 32.06], [-2.76, -0.58, 29.63], [-8.07, -9.65, 27.96], [-5.31, -9.6, 37.76], [-2.66, -0.57, 36.18], [-8.02, -0.58, 33.65], [-5.38, -9.61, 32.06], [-6.72, -2.84, 29.57], [-8.05, -0.47, 28.13], [-1.31, -2.83, 37.76], [-2.66, -5.08, 36.18], [-8.02, -5.1, 33.65], [-1.38, -2.84, 32.05], [-6.8, -7.36, 29.58], [-8.04, -5.07, 27.91], [-5.31, -0.57, 37.76], [-6.65, -2.82, 36.18], [-4.03, -2.84, 33.65], [-5.37, -0.59, 32.06], [-2.66, -5.1, 29.63], [-4.05, -2.89, 28.03], [-5.31, -5.09, 37.76], [-6.65, -7.34, 36.18], [-4.03, -7.36, 33.65], [-5.37, -5.1, 32.05], [-10.6, -9.62, 29.74], [-4.05, -7.42, 28.18]], "largest_force_eV_per_A": 0.018}, "notes_on_the_results": {"warnings": ["Bi has few states at its Fermi level, which its faces, strain or doping can therefore move, and it's calculated without spin–orbit coupling."]}, "run_times": ["structure search with the learned potential PET-MAD and D3 (110 atoms): 252 s on 16 vCPUs (AMD EPYC).", "r²SCAN+rVV10 potentials and edges of a bulk crystal in our DFT code (2 atoms): 4 s on 16 vCPUs (AMD EPYC).", "HSE06 band edges of a bulk crystal in our DFT code (2 atoms): 6 s on 16 vCPUs (Intel Xeon).", "r²SCAN+rVV10 relaxation of a slab in our DFT code, 3 runs (30 to 110 atoms): 28 to 163 s each on 16 vCPUs (AMD EPYC).", "r²SCAN+rVV10 single point of a slab in our DFT code (110 atoms): 693 s on 60 vCPUs (Intel Xeon).", "r²SCAN+rVV10 single point of a slab in our DFT code, 2 runs (30 to 80 atoms): 48 to 420 s each on 16 vCPUs (Intel Xeon)."]}